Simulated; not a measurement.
{"material": "I-42d SiO₂(001) on P-4m2 InGaSb₂(100) [zincblende (110)]", "family": "junctions of semiconductors and insulators", "design": {"substrate": "InGaSb2", "film": "SiO2 I-42d", "fit": 1}, "method": "One abrupt interface between two stoichiometric slabs in vacuum, at 0 K, with the film strained to the substrate. Indices are on the axes of each space group's standard setting. Each crystal was relaxed beforehand in r²SCAN+rVV10 in VASP. The learned potential PET-MAD ranked its faces and endings, and with D3 chose the arrangement, and but for magnetic metals and some other magnets set the film's thinning and inner displacements and each slab's far face, which DFT holds as they are. r²SCAN+rVV10 in our DFT code (PAW, 480 eV, dipole correction) relaxed up to 6 Å on each side of the interface, and the same atoms of each slab alone, for up to three pairs of endings. The values are those of the pair with the highest work of separation less the cost of its two cuts, which is the potential's less what the bare slabs gain in DFT. Band edges are those of the unstrained bulk crystals in HSE06, plus any spin–orbit shift from r²SCAN in VASP, lined up by the atoms' potentials in each slab's middle, and followed to the interface along any field there.", "check_against_measurements": {"summary": "The valence offsets were compared with published measurements on 103 pairs, whatever face was measured, and the conduction offsets on 40, many of them derived from measured gaps. They were 0.91 and 0.93 eV off (root mean square). Half of the valence offsets were within 0.38 eV, but 19 missed by over 1 eV, and the worst by 3.9 eV. Sorted afterwards, those with a face that is said to be made neutral by a partly filled plane, or with a warning of a field, did no better than predicting no change, and those with a gap of over 6 eV were about 1.2 eV off. The work and the dipole are unchecked. About a fifth of the library was added after this comparison: most of its magnets, ordered alloys and semimetals, every crystal of over 24 atoms, and those with Pr, Nd or a noble gas.", "properties": {"valence offset": {"bar": "missed, with a mean error in a change of 0.92 eV, against a bar of 0.35 and 1.76 for predicting no change", "least_change_taken_as_resolved": "0.95 eV"}, "conduction offset": {"bar": "missed, with a mean error in a change of 0.70 eV, against a bar of 0.35 and 1.42 for predicting no change", "least_change_taken_as_resolved": "0.95 eV"}}}, "known_limit": "Our DFT code often warns that a k-mesh, which is shifted off Γ, lacks the crystal's symmetry. For 107 bulk crystals with that warning, the HSE06 gaps were within 0.1 eV of VASP's. Its effect on the slabs is untested.", "warnings": ["Under this face, InGaSb₂'s ordered cell has planes with unlike shares of In and Ga, where a random alloy's are alike. So its bare levels and the values belong to this ordering and ending, and needn't be the alloy's.", "InGaSb₂ is a small ordered cell, which stands for a crystal whose mixed atoms are usually disordered. Its gap and band edges may differ from a random one's by a few tenths of an eV.", "Nothing tests how far the two crystals would react in time, or whether this interface could be grown. Other faces, endings or oxygen contents can give very different values."], "caution": "Some of these results are doubtful; see the notes after them.", "substrate": {"formula": "InGaSb2", "space_group": "P-4m2", "lattice_lengths_A": [4.445, 4.445, 6.388], "face": "(100)", "cells_in_the_ending": 1, "outer_planes_before_relaxing": "GaSb, InSb at 2.2 Å", "on_the_relaxed_bare_face": "each element's outermost atom lies at a depth of 0.0 Å for Sb, 0.9 Å for Ga and 2.4 Å for In", "hse06_gap_eV": 0.11, "r2scan_rvv10_gap_without_spin_orbit_coupling_eV": 0.06, "spin_orbit_coupling_included": true, "bare_ionisation_energy_eV": 4.58, "bare_electron_affinity_eV": 4.47}, "film": {"formula": "SiO2", "space_group": "I-42d", "lattice_lengths_A": [4.886, 4.886, 7.298], "face": "(001)", "cells_in_the_ending": 1, "outer_planes_before_relaxing": "O, Si at 0.9 Å, O₂ at 1.8 Å, Si at 2.7 Å (the cut goes through a plane of O₂, and leaves it partly filled, with O)", "on_the_relaxed_bare_face": "each element's outermost atom lies at a depth of 0.0 Å for O and 1.1 Å for Si", "note": "The lattice lengths are the unstrained crystal's, and the bare levels the strained film's.", "hse06_gap_eV": 7.83, "r2scan_rvv10_gap_without_spin_orbit_coupling_eV": 6.53, "spin_orbit_coupling_included": false, "bare_ionisation_energy_eV": 9.78, "bare_electron_affinity_eV": 1.95}, "fit": "6 cells of SiO₂(001) on 5 of InGaSb₂(100), with [2-10] along [02-1], in 142.0 Å² and 280 atoms; the film is strained by +1.7% and −2.5% in the plane and +0.2% along its normal", "values": {"valence_offset_eV": -4.51, "conduction_offset_eV": 3.2, "work_of_separation_J_per_m2": 0.45, "shortest_distance_across_A": 1.81, "interface_dipole_eV": 0.68, "alignment": "straddling (type I), with the lower conduction edge in InGaSb₂ and the higher valence edge in InGaSb₂"}, "standard_errors": {}, "definitions": {"valence_offset_eV": "The film's valence edge less the substrate's.", "conduction_offset_eV": "The film's conduction edge less the substrate's.", "work_of_separation_J_per_m2": "The energy to part the interface into two relaxed slabs, with the film still strained.", "shortest_distance_across_A": "The shortest distance between an atom of the substrate and one of the film.", "interface_dipole_eV": "How far joining raises the film's levels against the substrate's, from where a common vacuum level puts them."}, "search": ["the learned potential PET-MAD, with D3's dispersion, relaxed 32 placings of 2 pairs of endings, and has a work of separation of 1.29 J/m² for this one", "InGaSb₂ ends, before relaxing and in one cell of its face, in GaSb, InSb at 2.2 Å", "SiO₂ ends, before relaxing and in one cell of its face, in O, Si at 0.9 Å, O₂ at 1.8 Å, Si at 2.7 Å (the cut goes through a plane of O₂, and leaves it partly filled, with O)", "InGaSb₂'s indices are on its ordered cell's axes, and its (100) is the (110) face of its parent zincblende"], "other_endings": ["in the same DFT with InGaSb₂ ending in InSb, GaSb at 2.2 Å, which ranks 0.10 J/m² behind: valence offset −4.50 eV, conduction offset +3.22 eV, dipole +0.85 eV and work of separation 0.35 J/m², with a bare ionisation energy of 4.43 eV for InGaSb₂ and O–In nearest across (its joined cell's furthest atom, of O, moved 2.18 Å; less sure, for a field in a slab, a rearranged joined cell and a rearranged bare slab)"], "bonding": "shortest distance across 1.81 Å (O–Ga, the film's atom first); contacts within 1.17 times their covalent radii and 0.7 Å of both atoms' shortest: O–Ga 2.8 per nm² at 1.81–1.87 Å, Si–Sb 2.8 per nm² at 2.50–2.74 Å", "structure": {"cell_A": [[-8.889, 6.388, 0.0], [-4.445, -12.776, 0.0], [0.0, 0.0, 53.76]], "symbols": "In Sb Ga Sb In Sb Ga Sb In Sb Ga Sb In Sb Ga Sb In Sb Ga Sb In Sb Ga Sb In Sb Ga Sb In Sb Ga Sb In Sb Ga Sb In Sb Ga Sb In Sb Ga Sb In Sb Ga Sb In Sb Ga Sb In Sb Ga Sb In Sb Ga Sb In Sb Ga Sb In Sb Ga Sb In Sb Ga Sb In Sb Ga Sb In Sb Ga Sb In Sb Ga Sb In Sb Ga Sb In Sb Ga Sb In Sb Ga Sb In Sb Ga Sb O Si O O Si O O Si O O Si O O Si O O Si O O Si O O Si O O Si O O Si O O Si O O Si O O Si O O Si O O Si O O Si O O Si O O Si O O Si O O Si O O Si O O Si O O Si O O Si O O Si O O Si O O Si O O Si O O Si O O Si O O Si O O Si O O Si O O Si O O Si O O Si O O Si O O Si O O Si O O Si O O Si O O Si O O Si O O Si O O Si O O Si O O Si O O Si O O Si O O Si O O Si O O Si O O Si O O Si O O Si O O Si O O Si O O Si O O Si O O Si O", "substrate_atoms": 100, "positions_from_the_learned_potential_A": [[-8.9, -6.84, 8.03], [-6.67, -1.93, 7.28], [-6.66, -3.14, 9.66], [-8.89, -4.64, 9.72], [-8.89, -6.39, 11.94], [-6.67, -1.71, 11.94], [-6.67, -3.19, 14.16], [-8.89, -4.68, 14.16], [-8.89, -6.39, 16.39], [-6.67, -1.71, 16.39], [-6.67, -3.19, 18.61], [-8.89, -4.68, 18.61], [-8.89, -6.39, 20.83], [-6.67, -1.71, 20.83], [-6.62, -3.26, 23.02], [-8.89, -4.68, 23.05], [-8.85, -6.21, 25.4], [-6.62, -1.75, 25.19], [-6.33, -3.02, 27.51], [-8.59, -4.67, 27.77], [-8.9, -0.45, 8.03], [-6.67, 4.46, 7.28], [-6.66, 3.25, 9.66], [-8.89, 1.75, 9.72], [-8.89, -0.0, 11.94], [-6.67, 4.68, 11.94], [-6.67, 3.19, 14.16], [-8.89, 1.71, 14.16], [-8.89, -0.0, 16.39], [-6.67, 4.68, 16.39], [-6.67, 3.19, 18.61], [-8.89, 1.71, 18.61], [-8.89, -0.0, 20.83], [-6.67, 4.68, 20.83], [-6.66, 3.23, 23.06], [-8.88, 1.71, 23.06], [-8.86, -0.07, 25.24], [-11.09, -7.98, 25.2], [-7.22, 3.21, 27.24], [-8.95, 1.32, 27.61], [-4.45, -6.84, 8.03], [-2.23, -1.93, 7.28], [-2.22, -3.14, 9.66], [-4.44, -4.64, 9.72], [-4.44, -6.39, 11.94], [-2.22, -1.71, 11.94], [-2.22, -3.19, 14.16], [-4.44, -4.68, 14.16], [-4.44, -6.39, 16.39], [-2.22, -1.71, 16.39], [-2.22, -3.19, 18.61], [-4.44, -4.68, 18.61], [-4.44, -6.39, 20.83], [-2.22, -1.71, 20.83], [-2.25, -3.21, 23.04], [-4.42, -4.79, 23.15], [-4.4, -6.61, 25.41], [-2.27, -1.56, 25.16], [-1.98, -3.59, 26.75], [-4.21, -4.71, 27.54], [-4.45, -0.45, 8.03], [-6.67, -8.32, 7.28], [-6.66, -9.53, 9.66], [-4.44, 1.75, 9.72], [-4.44, -0.0, 11.94], [-6.67, -8.1, 11.94], [-6.67, -9.58, 14.16], [-4.44, 1.71, 14.16], [-4.44, -0.0, 16.39], [-6.67, -8.1, 16.39], [-6.67, -9.58, 18.61], [-4.44, 1.71, 18.61], [-4.44, -0.0, 20.83], [-6.67, -8.1, 20.83], [-6.7, -9.59, 23.04], [-4.47, 1.69, 23.1], [-4.58, 0.13, 25.48], [-6.81, -8.08, 25.22], [-7.22, -9.39, 27.54], [-4.96, 1.7, 27.82], [-8.9, 5.94, 8.03], [-11.12, -1.93, 7.28], [-11.11, -3.14, 9.66], [-4.44, -11.02, 9.72], [0.0, 0.0, 11.94], [-11.11, -1.71, 11.94], [-11.11, -3.19, 14.16], [-4.44, -11.07, 14.16], [0.0, 0.0, 16.39], [-11.11, -1.71, 16.39], [-11.11, -3.19, 18.61], [-4.44, -11.07, 18.61], [0.0, 0.0, 20.83], [-11.11, -1.71, 20.83], [-11.14, -3.24, 22.98], [-4.48, -11.08, 23.05], [-4.46, -12.71, 25.35], [-11.02, -1.85, 25.18], [-11.06, -3.35, 27.41], [-4.71, -10.78, 27.39], [-2.42, -0.75, 46.48], [-3.36, 0.1, 45.65], [-4.89, -0.22, 45.33], [-9.63, 3.51, 44.75], [-8.24, 4.11, 44.17], [-3.96, -2.88, 43.68], [-5.62, -11.69, 42.89], [-0.13, -0.02, 42.38], [-0.84, -1.13, 41.45], [-3.44, -1.37, 41.54], [-2.18, -1.26, 40.56], [-2.25, 0.05, 39.62], [-2.11, -2.57, 39.63], [-3.29, 0.87, 38.71], [-4.16, -0.14, 37.79], [-9.08, 4.01, 37.8], [-7.73, 4.06, 36.9], [-3.36, -3.14, 35.97], [-1.0, 0.62, 35.97], [-8.84, 6.19, 35.05], [-0.8, -1.29, 34.22], [-3.48, -1.31, 34.18], [-2.12, -1.45, 33.34], [-2.11, -0.29, 32.23], [-2.05, -2.87, 32.59], [-3.07, 0.56, 31.27], [-4.06, -0.4, 30.4], [-8.98, 4.08, 30.82], [-7.96, 4.84, 29.85], [-12.81, -6.38, 30.12], [-4.65, -7.13, 46.48], [-5.58, -6.29, 45.65], [-7.12, -6.61, 45.33], [-11.85, -2.88, 44.75], [-10.46, -2.28, 44.17], [-6.18, -9.27, 43.68], [-3.4, -5.3, 42.89], [-2.35, -6.41, 42.38], [-3.06, -7.52, 41.45], [-5.66, -7.76, 41.54], [-4.4, -7.65, 40.56], [-4.47, -6.34, 39.62], [-4.33, -8.96, 39.63], [-5.51, -5.52, 38.71], [-6.39, -6.52, 37.79], [-11.3, -2.38, 37.8], [-9.96, -2.32, 36.9], [-5.58, -9.53, 35.97], [-3.22, -5.77, 35.97], [-11.07, -0.19, 35.05], [-3.08, -7.46, 34.06], [-5.75, -7.64, 34.23], [-4.45, -7.84, 33.31], [-4.76, -6.99, 31.98], [-4.25, -9.38, 32.88], [-5.53, -5.7, 31.39], [-6.43, -6.08, 30.1], [-11.19, -2.17, 31.3], [-10.53, -1.44, 30.02], [-2.21, -6.3, 30.13], [-6.87, -2.88, 46.48], [-7.81, -2.03, 45.65], [-9.34, -2.35, 45.33], [-5.18, -5.01, 44.75], [-3.79, -4.41, 44.17], [-8.4, -5.01, 43.68], [-5.62, -1.04, 42.89], [-4.57, -2.15, 42.38], [-5.28, -3.26, 41.45], [-7.89, -3.5, 41.54], [-6.62, -3.39, 40.56], [-6.7, -2.08, 39.62], [-6.55, -4.7, 39.63], [-7.73, -1.26, 38.71], [-8.61, -2.26, 37.79], [-4.63, -4.51, 37.8], [-3.29, -4.45, 36.9], [-7.81, -5.27, 35.97], [-5.44, -1.51, 35.97], [-4.4, -2.32, 35.05], [-5.32, -3.16, 34.0], [-7.97, -3.5, 34.07], [-6.65, -3.49, 33.14], [-6.92, -2.5, 31.87], [-6.42, -4.97, 32.51], [-7.77, -1.25, 31.29], [-8.9, -1.57, 30.16], [-4.33, -4.74, 30.87], [-3.08, -4.98, 29.87], [-5.74, -1.69, 28.67], [-9.09, 1.38, 46.48], [-10.03, 2.23, 45.65], [-2.67, -4.48, 45.33], [-7.4, -0.75, 44.75], [-6.02, -0.15, 44.17], [-10.62, -0.75, 43.68], [-7.84, 3.22, 42.89], [-6.79, 2.11, 42.38], [-7.5, 1.0, 41.45], [-10.11, 0.76, 41.54], [-8.84, 0.87, 40.56], [-8.92, 2.18, 39.62], [-8.77, -0.44, 39.63], [-9.96, 3.0, 38.71], [-1.94, -4.39, 37.79], [-6.85, -0.25, 37.8], [-5.51, -0.2, 36.9], [-10.03, -1.01, 35.97], [-7.66, 2.75, 35.97], [-6.62, 1.94, 35.05], [-7.54, 1.02, 34.1], [-10.17, 0.8, 34.14], [-8.85, 0.77, 33.22], [-9.07, 1.8, 32.0], [-8.6, -0.67, 32.54], [-9.97, 2.99, 31.4], [-2.05, -3.77, 30.14], [-6.7, -0.21, 30.62], [-5.46, -0.4, 29.57], [-8.03, 4.52, 28.29], [-9.09, -9.26, 46.48], [-10.03, -8.42, 45.65], [-7.12, 4.04, 45.33], [-2.96, 1.38, 44.75], [-6.02, -10.79, 44.17], [-6.18, 1.38, 43.68], [-7.84, -7.43, 42.89], [-6.79, -8.53, 42.38], [-7.5, -9.65, 41.45], [-5.66, 2.89, 41.54], [-4.4, 3.0, 40.56], [-8.92, -8.47, 39.62], [-4.33, 1.69, 39.63], [-9.96, -7.65, 38.71], [-6.39, 4.12, 37.79], [-6.85, -10.9, 37.8], [-5.51, -10.84, 36.9], [-5.58, 1.11, 35.97], [-7.66, -7.9, 35.97], [-6.62, -8.71, 35.05], [-7.45, -9.71, 34.08], [-5.64, 2.75, 34.02], [-4.29, 2.82, 33.13], [-8.87, -8.76, 32.06], [-3.99, 1.53, 32.18], [-9.87, -7.71, 31.39], [-6.45, 4.45, 30.31], [-2.0, 1.25, 30.24], [-4.87, -11.51, 29.79], [-7.58, -7.99, 28.69], [-11.31, -5.01, 46.48], [-12.25, -4.16, 45.65], [-4.89, -10.86, 45.33], [-9.63, -7.14, 44.75], [-8.24, -6.54, 44.17], [-8.4, 5.63, 43.68], [-10.06, -3.17, 42.89], [-9.01, -4.28, 42.38], [-9.73, -5.39, 41.45], [-12.33, -5.63, 41.54], [-11.07, -5.52, 40.56], [-11.14, -4.21, 39.62], [-11.0, -6.83, 39.63], [-12.18, -3.39, 38.71], [-4.16, -10.78, 37.79], [-9.08, -6.64, 37.8], [-7.73, -6.58, 36.9], [-7.81, 5.37, 35.97], [-9.89, -3.64, 35.97], [-8.84, -4.45, 35.05], [-9.72, -5.5, 34.2], [-12.41, -5.64, 34.09], [-11.02, -5.7, 33.28], [-11.1, -4.56, 32.16], [-10.82, -7.1, 32.54], [-12.12, -3.41, 31.71], [-4.17, -10.23, 30.47], [-8.94, -6.62, 30.62], [-7.82, -6.6, 29.45], [-11.02, -2.01, 28.63]], "relaxed_positions_A": [[-8.9, -6.84, 8.03], [-6.67, -1.93, 7.28], [-6.66, -3.14, 9.66], [-8.89, -4.64, 9.72], [-8.89, -6.39, 11.94], [-6.67, -1.71, 11.94], [-6.67, -3.19, 14.16], [-8.89, -4.68, 14.16], [-8.89, -6.39, 16.39], [-6.67, -1.71, 16.39], [-6.67, -3.19, 18.61], [-8.89, -4.68, 18.61], [-8.89, -6.39, 20.83], [-6.67, -1.71, 20.83], [-6.62, -3.25, 23.02], [-8.89, -4.67, 23.05], [-8.83, -6.17, 25.41], [-6.62, -1.74, 25.2], [-6.32, -3.01, 27.52], [-8.59, -4.64, 27.79], [-8.9, -0.45, 8.03], [-6.67, 4.46, 7.28], [-6.66, 3.25, 9.66], [-8.89, 1.75, 9.72], [-8.89, 0.0, 11.94], [-6.67, 4.68, 11.94], [-6.67, 3.19, 14.16], [-8.89, 1.71, 14.16], [-8.89, 0.0, 16.39], [-6.67, 4.68, 16.39], [-6.67, 3.19, 18.61], [-8.89, 1.71, 18.61], [-8.89, 0.0, 20.83], [-6.67, 4.68, 20.83], [-6.65, 3.24, 23.06], [-8.88, 1.73, 23.06], [-8.87, -0.06, 25.23], [-11.06, -7.97, 25.23], [-7.23, 3.19, 27.23], [-8.94, 1.29, 27.65], [-4.45, -6.84, 8.03], [-2.23, -1.93, 7.28], [-2.22, -3.14, 9.66], [-4.44, -4.64, 9.72], [-4.44, -6.39, 11.94], [-2.22, -1.71, 11.94], [-2.22, -3.19, 14.16], [-4.44, -4.68, 14.16], [-4.44, -6.39, 16.39], [-2.22, -1.71, 16.39], [-2.22, -3.19, 18.61], [-4.44, -4.68, 18.61], [-4.44, -6.39, 20.83], [-2.22, -1.71, 20.83], [-2.25, -3.21, 23.04], [-4.43, -4.8, 23.17], [-4.4, -6.63, 25.41], [-2.27, -1.56, 25.19], [-1.96, -3.58, 26.8], [-4.21, -4.71, 27.54], [-4.45, -0.45, 8.03], [-6.67, -8.32, 7.28], [-6.66, -9.53, 9.66], [-4.44, 1.75, 9.72], [-4.44, 0.0, 11.94], [-6.67, -8.1, 11.94], [-6.67, -9.58, 14.16], [-4.44, 1.71, 14.16], [-4.44, 0.0, 16.39], [-6.67, -8.1, 16.39], [-6.67, -9.58, 18.61], [-4.44, 1.71, 18.61], [-4.44, 0.0, 20.83], [-6.67, -8.1, 20.83], [-6.7, -9.6, 23.03], [-4.46, 1.69, 23.11], [-4.56, 0.14, 25.49], [-6.81, -8.08, 25.23], [-7.24, -9.37, 27.55], [-4.97, 1.72, 27.84], [-8.9, 5.94, 8.03], [-11.12, -1.93, 7.28], [-11.11, -3.14, 9.66], [-4.44, -11.02, 9.72], [0.0, 0.0, 11.94], [-11.11, -1.71, 11.94], [-11.11, -3.19, 14.16], [-4.44, -11.07, 14.16], [0.0, 0.0, 16.39], [-11.11, -1.71, 16.39], [-11.11, -3.19, 18.61], [-4.44, -11.07, 18.61], [0.0, 0.0, 20.83], [-11.11, -1.71, 20.83], [-11.14, -3.25, 22.97], [-4.48, -11.08, 23.06], [-4.44, -12.73, 25.35], [-11.01, -1.86, 25.18], [-11.07, -3.33, 27.42], [-4.73, -10.74, 27.36], [-2.42, -0.75, 46.44], [-3.35, 0.1, 45.61], [-4.89, -0.22, 45.29], [-9.62, 3.51, 44.72], [-8.23, 4.11, 44.14], [-3.95, -2.88, 43.64], [-5.61, -11.69, 42.85], [-0.12, -0.02, 42.34], [-0.83, -1.13, 41.41], [-3.43, -1.37, 41.51], [-2.17, -1.26, 40.53], [-2.24, 0.05, 39.59], [-2.1, -2.57, 39.59], [-3.28, 0.87, 38.67], [-4.16, -0.14, 37.76], [-9.07, 4.01, 37.77], [-7.73, 4.06, 36.87], [-3.36, -3.15, 35.93], [-0.99, 0.62, 35.94], [-8.84, 6.19, 35.02], [-0.79, -1.29, 34.2], [-3.47, -1.31, 34.16], [-2.11, -1.46, 33.3], [-2.1, -0.3, 32.2], [-2.03, -2.89, 32.58], [-3.06, 0.55, 31.24], [-4.06, -0.4, 30.39], [-8.94, 4.09, 30.86], [-7.98, 4.85, 29.82], [-12.84, -6.38, 30.09], [-4.64, -7.14, 46.44], [-5.58, -6.29, 45.61], [-7.11, -6.61, 45.29], [-11.84, -2.88, 44.72], [-10.45, -2.28, 44.14], [-6.17, -9.27, 43.64], [-3.39, -5.3, 42.85], [-2.34, -6.41, 42.34], [-3.05, -7.52, 41.41], [-5.66, -7.76, 41.51], [-4.39, -7.65, 40.53], [-4.47, -6.34, 39.59], [-4.32, -8.96, 39.59], [-5.5, -5.52, 38.67], [-6.38, -6.52, 37.76], [-11.29, -2.38, 37.77], [-9.95, -2.33, 36.87], [-5.58, -9.53, 35.93], [-3.21, -5.77, 35.94], [-11.06, -0.2, 35.02], [-3.07, -7.47, 34.04], [-5.73, -7.64, 34.21], [-4.44, -7.84, 33.28], [-4.76, -6.99, 31.95], [-4.24, -9.39, 32.86], [-5.52, -5.7, 31.37], [-6.42, -6.08, 30.08], [-11.18, -2.17, 31.28], [-10.53, -1.42, 30.0], [-2.21, -6.29, 30.16], [-6.86, -2.88, 46.44], [-7.8, -2.03, 45.61], [-9.33, -2.35, 45.29], [-5.17, -5.01, 44.72], [-3.79, -4.41, 44.14], [-8.4, -5.01, 43.64], [-5.61, -1.04, 42.85], [-4.56, -2.15, 42.34], [-5.27, -3.26, 41.41], [-7.88, -3.5, 41.51], [-6.61, -3.39, 40.53], [-6.69, -2.08, 39.59], [-6.55, -4.7, 39.59], [-7.73, -1.26, 38.67], [-8.6, -2.27, 37.76], [-4.62, -4.51, 37.77], [-3.28, -4.46, 36.87], [-7.8, -5.28, 35.93], [-5.43, -1.51, 35.94], [-4.39, -2.32, 35.02], [-5.32, -3.17, 33.98], [-7.96, -3.49, 34.06], [-6.65, -3.5, 33.11], [-6.91, -2.51, 31.84], [-6.42, -4.98, 32.5], [-7.77, -1.25, 31.26], [-8.9, -1.57, 30.14], [-4.32, -4.72, 30.88], [-3.08, -4.97, 29.86], [-5.73, -1.67, 28.66], [-9.08, 1.38, 46.44], [-10.02, 2.23, 45.61], [-2.66, -4.48, 45.29], [-7.4, -0.75, 44.72], [-6.01, -0.15, 44.14], [-10.62, -0.76, 43.64], [-7.83, 3.22, 42.85], [-6.79, 2.11, 42.34], [-7.5, 1.0, 41.41], [-10.1, 0.76, 41.51], [-8.84, 0.87, 40.53], [-8.91, 2.18, 39.59], [-8.77, -0.44, 39.59], [-9.95, 3.0, 38.67], [-1.93, -4.4, 37.76], [-6.85, -0.25, 37.77], [-5.5, -0.2, 36.87], [-10.02, -1.02, 35.93], [-7.66, 2.75, 35.94], [-6.62, 1.93, 35.02], [-7.53, 1.01, 34.08], [-10.16, 0.8, 34.12], [-8.85, 0.75, 33.19], [-9.07, 1.78, 31.96], [-8.59, -0.69, 32.53], [-9.96, 2.98, 31.38], [-2.04, -3.75, 30.12], [-6.69, -0.2, 30.62], [-5.46, -0.37, 29.55], [-8.11, 4.47, 28.29], [-9.08, -9.27, 46.44], [-10.02, -8.42, 45.61], [-7.11, 4.04, 45.29], [-2.95, 1.38, 44.72], [-6.01, -10.8, 44.14], [-6.17, 1.37, 43.64], [-7.83, -7.43, 42.85], [-6.79, -8.54, 42.34], [-7.5, -9.65, 41.41], [-5.66, 2.89, 41.51], [-4.39, 3.0, 40.53], [-8.91, -8.47, 39.59], [-4.32, 1.69, 39.59], [-9.95, -7.65, 38.67], [-6.38, 4.12, 37.76], [-6.85, -10.9, 37.77], [-5.5, -10.84, 36.87], [-5.58, 1.11, 35.93], [-7.66, -7.9, 35.94], [-6.62, -8.71, 35.02], [-7.45, -9.7, 34.04], [-5.63, 2.76, 34.0], [-4.29, 2.82, 33.09], [-8.89, -8.78, 32.01], [-3.98, 1.51, 32.17], [-9.88, -7.69, 31.35], [-6.44, 4.5, 30.24], [-2.0, 1.26, 30.23], [-4.88, -11.49, 29.74], [-7.64, -7.97, 28.7], [-11.31, -5.01, 46.44], [-12.24, -4.16, 45.61], [-4.89, -10.87, 45.29], [-9.62, -7.14, 44.72], [-8.23, -6.54, 44.14], [-8.4, 5.63, 43.64], [-10.06, -3.17, 42.85], [-9.01, -4.28, 42.34], [-9.72, -5.39, 41.41], [-12.32, -5.63, 41.51], [-11.06, -5.52, 40.53], [-11.13, -4.21, 39.59], [-10.99, -6.83, 39.59], [-12.17, -3.39, 38.67], [-4.16, -10.78, 37.76], [-9.07, -6.64, 37.77], [-7.73, -6.58, 36.87], [-7.8, 5.37, 35.93], [-9.88, -3.64, 35.94], [-8.84, -4.45, 35.02], [-9.72, -5.5, 34.17], [-12.4, -5.63, 34.07], [-11.01, -5.7, 33.25], [-11.09, -4.57, 32.12], [-10.82, -7.12, 32.53], [-12.11, -3.41, 31.67], [-4.15, -10.23, 30.44], [-8.93, -6.58, 30.65], [-7.83, -6.57, 29.44], [-11.04, -1.96, 28.61]], "largest_force_eV_per_A": 0.03}, "notes_on_the_results": {"warnings": ["r²SCAN inverts InGaSb₂'s bands, at least with spin–orbit coupling, so its shifts are those of its p and s levels at Γ, which were told apart once beforehand. Its edges are less sure for that.", "The slab of SiO₂ carries a field, by which its levels are put 0.22 eV higher at the interface than in its middle. The values are less sure for that.", "SiO₂'s bare levels, and so the dipole, are those of its partly filled plane, and may be far from a real surface's. So may the line-up, where the crystals hardly bond.", "The joined cell has rearranged, moving an atom of O in SiO₂ by 2.2 Å, and another search could end elsewhere.", "Alone, the slab of SiO₂ has rearranged, moving an atom of O by 2.5 Å. Its bare levels are that slab's, and the work is measured against it."]}, "run_times": ["structure search with the learned potential PET-MAD and D3 (280 atoms): 1,152 s on 16 vCPUs (AMD EPYC).", "r²SCAN+rVV10 potentials and edges of a bulk crystal in our DFT code, 2 runs (4 to 6 atoms): 4 to 6 s each on 16 vCPUs (AMD EPYC).", "HSE06 band edges of a bulk crystal in our DFT code, 2 runs (4 to 6 atoms): 6 to 8 s each on 16 vCPUs (AMD EPYC).", "r²SCAN+rVV10 relaxation of a slab in our DFT code, 5 runs (100 to 280 atoms): 218 to 1,682 s each on 16 vCPUs (AMD EPYC, Intel Xeon).", "r²SCAN+rVV10 single point of a slab in our DFT code, 5 runs (100 to 280 atoms): 64 to 397 s each on 16 vCPUs (AMD EPYC, Intel Xeon)."]}